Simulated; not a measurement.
{"material": "Pnma IrSi(010) on Pa-3 PtAs₂(110)", "family": "metals on semiconductors and insulators", "design": {"substrate": "PtAs2", "film": "IrSi", "fit": 1}, "method": "One abrupt interface between two stoichiometric slabs in vacuum, at 0 K, with the film strained to the substrate. Indices are on the axes of each space group's standard setting. Each crystal was relaxed beforehand in r²SCAN+rVV10 in VASP. The learned potential PET-MAD ranked its faces and endings, and with D3 chose the arrangement, and but for magnetic metals and some other magnets set the film's thinning and inner displacements and each slab's far face, which DFT holds as they are. r²SCAN+rVV10 in our DFT code (PAW, 480 eV, dipole correction) relaxed up to 6 Å on each side of the interface, and the same atoms of each slab alone, for up to three pairs of endings. The values are those of the pair with the highest work of separation less the cost of its two cuts, which is the potential's less what the bare slabs gain in DFT. Band edges are those of the unstrained bulk crystals in HSE06, plus any spin–orbit shift, lined up by the atoms' potentials in each slab's middle, and followed to the interface along any field there. The spin–orbit shifts of PtAs₂ are from r²SCAN in VASP.", "check_against_measurements": {"summary": "The barriers were compared with published measurements on 249 pairs, whatever face was measured and with a pair's two barriers related by its measured gap, and were 0.45 eV off for electrons and 0.53 for holes (root mean square), with the largest misses on wide gaps. Their differences between two substrates under one metal beat predicting none, though for electrons only narrowly without the gaps of over 5 eV, but those between two metals on one substrate didn't: they were 0.44 eV off against 0.38, though 70% of those measured at 0.2 eV or more had the right sign. The works were compared with those of 62 pairs, mostly from liquid drops on ceramics or glass and then raised by 28% (the median by which the solid metals' calculated surface energies exceed their liquids' measured surface tensions), and were 0.76 J/m² too high on average, most of all on nitrides, SiC and diamond, and their differences were worse than predicting none (1.04 against 0.54 J/m²). The dipole is unchecked. Where two metals' barriers were calculated to differ by 0.65 eV or more, the measured difference was typically a third of that, so a ranking of metals is the calculation's, and may not hold in real contacts. The 25 electron barriers that were calculated at 0.6 eV or less, with 1.5 eV or more for holes, were 0.5 eV too low on average. About a fifth of the library was added after this comparison: most of its magnets, ordered alloys and semimetals, every crystal of over 24 atoms, and those with Pr, Nd or a noble gas. Eleven electron barriers with those metals, seven of them Cr's, were then 0.77 eV off, or 0.43 without Cr on BN, which was 2.2 eV too low. Three more were stopped unfinished.", "properties": {"electron barrier": {"bar": "missed, with an error in a change of substrate of 0.63 eV, against a bar of 0.40 and 1.31 for predicting no change", "least_change_taken_as_resolved": "0.65 eV"}, "hole barrier": {"bar": "missed, with an error in a change of substrate of 0.80 eV, against a bar of 0.40 and 1.71 for predicting no change", "least_change_taken_as_resolved": "0.8 eV"}}, "failed": {"a barrier's change between two metals on one substrate": "an error of 0.44 eV, against a bar of 0.40 and 0.38 for predicting no change", "work of separation": "an error in a change of 1.04 J/m², against a bar of 0.45 and 0.54 for predicting no change"}}, "known_limit": "Against measurements of liquid metals on crystals with a gap, this method's works of separation did worse than predicting no change. They are those of ideal, clean faces, and can be many times the measured ones, above all on diamond, SiC and nitrides.", "warnings": ["Nothing tests how far the two crystals would react in time, or whether this interface could be grown. Other faces, endings or oxygen contents can give very different values."], "caution": "Some of these results are doubtful; see the notes after them.", "substrate": {"formula": "PtAs2", "space_group": "Pa-3", "lattice_lengths_A": [5.996, 5.996, 5.996], "face": "(110)", "cells_in_the_ending": 1, "outer_planes_before_relaxing": "As, Pt₂As₂ at 1.0 Å, As₂ at 2.0 Å (the cut goes through a plane of As₂, and leaves it partly filled, with As)", "on_the_relaxed_bare_face": "each element's outermost atom lies at a depth of 0.0 Å for As and 1.1 Å for Pt", "hse06_gap_eV": 0.64, "r2scan_rvv10_gap_without_spin_orbit_coupling_eV": 0.44, "spin_orbit_coupling_included": true, "bare_ionisation_energy_eV": 5.22, "bare_electron_affinity_eV": 4.58}, "film": {"formula": "IrSi", "space_group": "Pnma", "lattice_lengths_A": [5.529, 3.248, 6.244], "face": "(010)", "cells_in_the_ending": 1, "outer_planes_before_relaxing": "Ir₂Si₂, Ir₂Si₂ at 1.6 Å", "on_the_relaxed_bare_face": "each element's outermost atom lies at a depth of 0.0 Å for Ir and 0.0 Å for Si", "note": "The lattice lengths are the unstrained crystal's, and the bare levels the strained film's.", "bare_work_function_eV": 5.02}, "fit": "3 cells of IrSi(010) on 2 of PtAs₂(110), with [001] along [001], in 101.7 Å² and 228 atoms; the film is strained by +2.2% and −4.0% in the plane and +2.2% along its normal", "values": {"electron_barrier_eV": 0.29, "hole_barrier_eV": 0.35, "work_of_separation_J_per_m2": 2.53, "shortest_distance_across_A": 2.29, "interface_dipole_eV": 0.15}, "standard_errors": {}, "definitions": {"electron_barrier_eV": "The substrate's conduction edge less the Fermi level.", "hole_barrier_eV": "The Fermi level less the substrate's valence edge.", "work_of_separation_J_per_m2": "The energy to part the interface into two relaxed slabs, with the film still strained.", "shortest_distance_across_A": "The shortest distance between an atom of the substrate and one of the film.", "interface_dipole_eV": "How far joining raises the film's levels against the substrate's, from where a common vacuum level puts them."}, "search": ["the learned potential PET-MAD, with D3's dispersion, relaxed 32 placings, and has a work of separation of 2.72 J/m² for this one", "PtAs₂ ends, before relaxing and in one cell of its face, in As, Pt₂As₂ at 1.0 Å, As₂ at 2.0 Å (the cut goes through a plane of As₂, and leaves it partly filled, with As)", "IrSi ends, before relaxing and in one cell of its face, in Ir₂Si₂, Ir₂Si₂ at 1.6 Å"], "other_endings": [], "bonding": "shortest distance across 2.29 Å (Ir–As, the film's atom first); contacts within 1.17 times their covalent radii and 0.7 Å of both atoms' shortest: Ir–As 7.9 per nm² at 2.29–2.71 Å, Si–Pt 5.9 per nm² at 2.37–2.79 Å, Si–As 1.0 per nm² at 2.65 Å", "structure": {"cell_A": [[5.996, 0.0, 0.0], [0.0, 16.959, 0.0], [0.0, 0.0, 50.4]], "symbols": "As Pt Pt As As As As Pt Pt As As As As Pt Pt As As As As Pt Pt As As As As Pt Pt As As As As Pt Pt As As As As Pt Pt As As As As Pt Pt As As As As Pt Pt As As As As Pt Pt As As As As Pt Pt As As As As Pt Pt As As As As Pt Pt As As As As Pt Pt As As As As Pt Pt As As As As Pt Pt As As As As Pt Pt As As As As Pt Pt As As As As Pt Pt As As As As Pt Pt As As As As Pt Pt As As As As Pt Pt As As As Ir Ir Si Si Ir Ir Si Si Ir Ir Si Si Ir Ir Si Si Ir Ir Si Si Ir Ir Si Si Ir Ir Si Si Ir Ir Si Si Ir Ir Si Si Ir Ir Si Si Ir Ir Si Si Ir Ir Si Si Ir Ir Si Si Ir Ir Si Si Ir Ir Si Si Ir Ir Si Si Ir Ir Si Si Ir Ir Si Si Ir Ir Si Si Ir Ir Si Si Ir Ir Si Si Ir Ir Si Si Ir Ir Si Si Ir Ir Si Si", "substrate_atoms": 132, "positions_from_the_learned_potential_A": [[3.77, 0.87, 7.15], [0.06, 4.23, 8.28], [5.86, 0.21, 8.25], [2.27, 5.17, 7.97], [3.79, 3.2, 8.2], [2.26, 0.06, 8.96], [5.27, 6.43, 9.07], [2.99, 2.12, 10.33], [3.0, 6.35, 10.12], [5.27, 1.18, 10.34], [0.74, 3.08, 10.25], [0.68, 6.37, 11.11], [3.68, 4.28, 11.36], [6.0, 16.93, 12.36], [5.99, 4.26, 12.33], [2.3, 0.93, 12.38], [3.69, 7.46, 12.31], [2.3, 4.24, 13.33], [5.3, 2.12, 13.48], [3.0, 6.36, 14.46], [3.0, 2.12, 14.46], [5.3, 5.37, 14.46], [0.7, 7.35, 14.46], [0.7, 2.12, 15.45], [3.7, 0.0, 15.6], [0.0, 4.24, 16.58], [0.0, 0.0, 16.58], [2.3, 5.23, 16.58], [3.7, 3.25, 16.58], [2.3, 0.0, 17.57], [5.3, 6.36, 17.72], [3.0, 2.12, 18.7], [3.0, 6.36, 18.7], [5.3, 1.13, 18.7], [0.7, 3.11, 18.7], [0.7, 6.36, 19.69], [3.7, 4.24, 19.84], [0.0, 0.0, 20.82], [0.0, 4.24, 20.82], [2.3, 0.99, 20.82], [3.7, 7.49, 20.82], [2.3, 4.24, 21.81], [5.3, 2.12, 21.96], [3.0, 6.36, 22.94], [3.0, 2.12, 22.94], [5.3, 5.37, 22.94], [0.7, 7.35, 22.94], [0.7, 2.12, 23.93], [3.7, 0.0, 24.08], [0.0, 4.23, 25.11], [0.0, 0.01, 25.07], [2.31, 5.21, 25.09], [3.7, 3.23, 25.1], [2.31, 16.95, 26.05], [5.3, 6.38, 26.22], [3.0, 2.09, 27.26], [3.02, 6.4, 27.2], [5.3, 1.11, 27.26], [0.7, 3.09, 27.29], [0.69, 6.46, 28.22], [3.79, 4.23, 28.3], [5.93, 16.78, 29.31], [0.02, 4.31, 29.46], [2.25, 0.79, 29.34], [3.83, 7.58, 29.46], [2.28, 4.7, 30.08], [3.77, 9.35, 7.15], [0.06, 12.71, 8.28], [5.86, 8.69, 8.25], [2.27, 13.65, 7.97], [3.79, 11.68, 8.2], [2.26, 8.54, 8.96], [5.27, 14.91, 9.07], [2.99, 10.6, 10.33], [3.0, 14.83, 10.12], [5.27, 9.66, 10.34], [0.74, 11.56, 10.25], [0.68, 14.85, 11.11], [3.68, 12.76, 11.36], [6.0, 8.45, 12.36], [5.99, 12.74, 12.33], [2.3, 9.41, 12.38], [3.69, 15.94, 12.31], [2.3, 12.72, 13.33], [5.3, 10.6, 13.48], [3.0, 14.84, 14.46], [3.0, 10.6, 14.46], [5.3, 13.85, 14.46], [0.7, 15.82, 14.46], [0.7, 10.6, 15.45], [3.7, 8.48, 15.6], [0.0, 12.72, 16.58], [0.0, 8.48, 16.58], [2.3, 13.7, 16.58], [3.7, 11.73, 16.58], [2.3, 8.48, 17.57], [5.3, 14.84, 17.72], [3.0, 10.6, 18.7], [3.0, 14.84, 18.7], [5.3, 9.61, 18.7], [0.7, 11.59, 18.7], [0.7, 14.84, 19.69], [3.7, 12.72, 19.84], [0.0, 8.48, 20.82], [0.0, 12.72, 20.82], [2.3, 9.47, 20.82], [3.7, 15.97, 20.82], [2.3, 12.72, 21.81], [5.3, 10.6, 21.96], [3.0, 14.84, 22.94], [3.0, 10.6, 22.94], [5.3, 13.85, 22.94], [0.7, 15.82, 22.94], [0.7, 10.6, 23.93], [3.7, 8.48, 24.08], [5.99, 12.73, 25.02], [0.0, 8.48, 25.06], [2.3, 13.69, 25.02], [3.7, 11.76, 24.99], [2.3, 8.47, 26.02], [5.32, 14.84, 26.17], [3.04, 10.6, 27.04], [3.0, 14.79, 27.13], [5.3, 9.62, 27.18], [0.68, 11.58, 27.1], [0.73, 14.77, 28.13], [3.82, 12.71, 28.21], [0.05, 8.57, 29.36], [0.02, 12.73, 29.36], [2.27, 9.6, 29.22], [3.66, 15.79, 29.32], [2.22, 12.01, 29.81], [0.42, 1.15, 43.25], [5.85, 15.29, 43.25], [4.34, 2.11, 43.18], [1.93, 16.24, 43.19], [2.87, 1.07, 41.73], [3.39, 3.89, 41.73], [5.12, 0.01, 41.68], [1.15, 2.84, 41.68], [0.41, 0.93, 39.88], [5.86, 15.06, 39.88], [4.19, 1.97, 39.93], [2.08, 16.11, 39.93], [2.86, 0.98, 38.23], [3.41, 3.82, 38.23], [5.06, 16.92, 38.23], [1.22, 2.78, 38.23], [0.41, 0.94, 36.55], [5.85, 15.07, 36.54], [4.2, 1.96, 36.55], [2.06, 16.09, 36.53], [2.8, 0.95, 34.83], [3.44, 3.8, 34.95], [5.05, 16.9, 34.88], [1.24, 2.75, 34.94], [0.33, 0.99, 33.16], [5.9, 15.14, 33.06], [4.22, 1.96, 33.26], [2.01, 16.17, 33.18], [2.7, 1.03, 31.71], [3.39, 3.76, 31.94], [4.94, 0.03, 31.5], [1.04, 2.85, 31.5], [0.42, 6.81, 43.25], [5.85, 3.98, 43.25], [4.34, 7.76, 43.18], [1.93, 4.94, 43.19], [2.87, 6.72, 41.73], [3.39, 9.55, 41.73], [5.12, 5.66, 41.68], [1.15, 8.49, 41.68], [0.41, 6.58, 39.88], [5.86, 3.75, 39.88], [4.19, 7.63, 39.93], [2.08, 4.8, 39.93], [2.86, 6.63, 38.23], [3.41, 9.47, 38.23], [5.06, 5.61, 38.23], [1.22, 8.44, 38.23], [0.41, 6.62, 36.54], [5.85, 3.78, 36.56], [4.19, 7.63, 36.54], [2.04, 4.84, 36.57], [2.84, 6.66, 34.8], [3.44, 9.43, 34.87], [5.05, 5.65, 34.87], [1.18, 8.46, 34.83], [0.41, 6.6, 33.08], [5.84, 3.8, 33.33], [4.24, 7.69, 33.15], [1.99, 4.84, 33.36], [2.95, 6.57, 31.48], [3.56, 9.39, 31.42], [5.15, 5.37, 31.46], [1.18, 8.23, 31.42], [0.42, 12.46, 43.25], [5.85, 9.63, 43.25], [4.34, 13.41, 43.18], [1.93, 10.59, 43.19], [2.87, 12.37, 41.73], [3.39, 15.2, 41.73], [5.12, 11.31, 41.68], [1.15, 14.14, 41.68], [0.41, 12.24, 39.88], [5.86, 9.41, 39.88], [4.19, 13.28, 39.93], [2.08, 10.45, 39.93], [2.86, 12.28, 38.23], [3.41, 15.13, 38.23], [5.06, 11.26, 38.23], [1.22, 14.09, 38.23], [0.41, 12.26, 36.53], [5.86, 9.42, 36.56], [4.21, 13.29, 36.54], [2.06, 10.45, 36.54], [2.84, 12.25, 34.87], [3.43, 15.1, 34.78], [5.05, 11.22, 34.88], [1.19, 14.08, 34.83], [0.39, 12.24, 33.21], [5.92, 9.45, 33.05], [4.33, 13.38, 33.3], [2.1, 10.27, 33.13], [2.89, 12.16, 32.01], [3.36, 15.05, 31.68], [5.09, 11.41, 31.3], [1.17, 13.91, 31.45]], "relaxed_positions_A": [[3.77, 0.87, 7.15], [0.06, 4.23, 8.28], [5.86, 0.21, 8.25], [2.27, 5.17, 7.97], [3.79, 3.2, 8.2], [2.26, 0.06, 8.96], [5.27, 6.43, 9.07], [2.99, 2.12, 10.33], [3.0, 6.35, 10.12], [5.27, 1.18, 10.34], [0.74, 3.08, 10.25], [0.68, 6.37, 11.11], [3.68, 4.28, 11.36], [6.0, 16.93, 12.36], [5.99, 4.26, 12.33], [2.3, 0.93, 12.38], [3.69, 7.46, 12.31], [2.3, 4.24, 13.33], [5.3, 2.12, 13.48], [3.0, 6.36, 14.46], [3.0, 2.12, 14.46], [5.3, 5.37, 14.46], [0.7, 7.35, 14.46], [0.7, 2.12, 15.45], [3.7, 0.0, 15.6], [0.0, 4.24, 16.58], [0.0, 0.0, 16.58], [2.3, 5.23, 16.58], [3.7, 3.25, 16.58], [2.3, 0.0, 17.57], [5.3, 6.36, 17.72], [3.0, 2.12, 18.7], [3.0, 6.36, 18.7], [5.3, 1.13, 18.7], [0.7, 3.11, 18.7], [0.7, 6.36, 19.69], [3.7, 4.24, 19.84], [0.0, 0.0, 20.82], [0.0, 4.24, 20.82], [2.3, 0.99, 20.82], [3.7, 7.49, 20.82], [2.3, 4.24, 21.81], [5.3, 2.12, 21.96], [3.0, 6.36, 22.94], [3.0, 2.12, 22.94], [5.3, 5.37, 22.94], [0.7, 7.35, 22.94], [0.7, 2.12, 23.93], [3.7, 0.0, 24.08], [0.0, 4.24, 25.1], [0.0, 0.01, 25.06], [2.3, 5.23, 25.09], [3.69, 3.24, 25.1], [2.3, 16.96, 26.06], [5.3, 6.37, 26.23], [2.98, 2.1, 27.24], [3.01, 6.39, 27.21], [5.29, 1.12, 27.22], [0.68, 3.09, 27.27], [0.68, 6.44, 28.24], [3.76, 4.23, 28.34], [5.91, 16.87, 29.3], [-0.02, 4.31, 29.45], [2.25, 0.83, 29.36], [3.82, 7.57, 29.49], [2.25, 4.67, 30.12], [3.77, 9.35, 7.15], [0.06, 12.71, 8.28], [5.86, 8.69, 8.25], [2.27, 13.65, 7.97], [3.79, 11.68, 8.2], [2.26, 8.54, 8.96], [5.27, 14.91, 9.07], [2.99, 10.6, 10.33], [3.0, 14.83, 10.12], [5.27, 9.66, 10.34], [0.74, 11.56, 10.25], [0.68, 14.85, 11.11], [3.68, 12.76, 11.36], [6.0, 8.45, 12.36], [5.99, 12.74, 12.33], [2.3, 9.41, 12.38], [3.69, 15.94, 12.31], [2.3, 12.72, 13.33], [5.3, 10.6, 13.48], [3.0, 14.84, 14.46], [3.0, 10.6, 14.46], [5.3, 13.85, 14.46], [0.7, 15.82, 14.46], [0.7, 10.6, 15.45], [3.7, 8.48, 15.6], [0.0, 12.72, 16.58], [0.0, 8.48, 16.58], [2.3, 13.7, 16.58], [3.7, 11.73, 16.58], [2.3, 8.48, 17.57], [5.3, 14.84, 17.72], [3.0, 10.6, 18.7], [3.0, 14.84, 18.7], [5.3, 9.61, 18.7], [0.7, 11.59, 18.7], [0.7, 14.84, 19.69], [3.7, 12.72, 19.84], [0.0, 8.48, 20.82], [0.0, 12.72, 20.82], [2.3, 9.47, 20.82], [3.7, 15.97, 20.82], [2.3, 12.72, 21.81], [5.3, 10.6, 21.96], [3.0, 14.84, 22.94], [3.0, 10.6, 22.94], [5.3, 13.85, 22.94], [0.7, 15.82, 22.94], [0.7, 10.6, 23.93], [3.7, 8.48, 24.08], [5.99, 12.73, 25.03], [0.0, 8.48, 25.06], [2.29, 13.71, 25.04], [3.7, 11.76, 25.0], [2.29, 8.47, 26.03], [5.32, 14.84, 26.2], [3.03, 10.6, 27.05], [2.99, 14.8, 27.16], [5.29, 9.63, 27.18], [0.69, 11.58, 27.1], [0.73, 14.81, 28.19], [3.83, 12.71, 28.22], [0.06, 8.57, 29.35], [0.02, 12.74, 29.39], [2.29, 9.57, 29.23], [3.65, 15.84, 29.34], [2.22, 12.0, 29.79], [0.42, 1.13, 43.2], [5.85, 15.26, 43.2], [4.34, 2.08, 43.14], [1.94, 16.22, 43.15], [2.88, 1.04, 41.68], [3.4, 3.87, 41.69], [5.12, -0.02, 41.63], [1.16, 2.81, 41.63], [0.41, 0.9, 39.84], [5.86, 15.03, 39.83], [4.19, 1.95, 39.88], [2.08, 16.08, 39.89], [2.86, 0.95, 38.18], [3.41, 3.8, 38.18], [5.07, 16.89, 38.18], [1.23, 2.76, 38.19], [0.44, 0.94, 36.5], [5.84, 15.07, 36.5], [4.24, 1.95, 36.53], [2.05, 16.06, 36.51], [2.82, 0.89, 34.83], [3.45, 3.75, 34.93], [5.02, 16.85, 34.9], [1.27, 2.74, 34.94], [0.37, 0.99, 33.27], [5.87, 15.12, 33.13], [4.25, 1.94, 33.27], [1.99, 16.14, 33.19], [2.72, 0.99, 31.74], [3.4, 3.72, 31.95], [5.04, -0.04, 31.54], [1.04, 2.78, 31.54], [0.42, 6.78, 43.2], [5.85, 3.96, 43.2], [4.34, 7.74, 43.14], [1.94, 4.91, 43.15], [2.88, 6.7, 41.68], [3.4, 9.52, 41.69], [5.12, 5.64, 41.63], [1.16, 8.46, 41.63], [0.41, 6.56, 39.84], [5.86, 3.73, 39.83], [4.19, 7.6, 39.88], [2.08, 4.78, 39.89], [2.86, 6.6, 38.18], [3.41, 9.45, 38.18], [5.07, 5.58, 38.18], [1.23, 8.41, 38.19], [0.42, 6.62, 36.51], [5.85, 3.79, 36.52], [4.21, 7.61, 36.51], [2.04, 4.83, 36.54], [2.83, 6.61, 34.76], [3.44, 9.39, 34.86], [5.04, 5.63, 34.86], [1.18, 8.43, 34.83], [0.41, 6.6, 33.09], [5.86, 3.8, 33.35], [4.26, 7.67, 33.15], [1.99, 4.82, 33.35], [2.91, 6.54, 31.55], [3.54, 9.38, 31.48], [5.14, 5.34, 31.48], [1.15, 8.2, 31.42], [0.42, 12.44, 43.2], [5.85, 9.61, 43.2], [4.34, 13.39, 43.14], [1.94, 10.56, 43.15], [2.88, 12.35, 41.68], [3.4, 15.18, 41.69], [5.12, 11.29, 41.63], [1.16, 14.12, 41.63], [0.41, 12.21, 39.84], [5.86, 9.38, 39.83], [4.19, 13.25, 39.88], [2.08, 10.43, 39.89], [2.86, 12.26, 38.18], [3.41, 15.1, 38.18], [5.07, 11.24, 38.18], [1.23, 14.07, 38.19], [0.44, 12.25, 36.47], [5.85, 9.42, 36.53], [4.22, 13.26, 36.52], [2.05, 10.43, 36.51], [2.85, 12.2, 34.84], [3.42, 15.04, 34.76], [5.03, 11.17, 34.89], [1.22, 14.04, 34.85], [0.4, 12.24, 33.26], [5.9, 9.45, 33.05], [4.31, 13.33, 33.27], [2.08, 10.28, 33.16], [2.87, 12.13, 31.98], [3.36, 15.05, 31.69], [5.11, 11.38, 31.34], [1.14, 13.9, 31.49]], "largest_force_eV_per_A": 0.079}, "notes_on_the_results": {"warnings": ["Alone, the slab of PtAs₂ has states deep in its gap, as a face that isn't fully reconstructed does. Its bare levels, the dipole and the work may therefore be far from a real surface's, and so may the line-up where the crystals hardly bond.", "The comparison with measurements had no search of the whole zone, and took every spin–orbit shift from r²SCAN, so it doesn't test how the edges of PtAs₂ are found here."]}, "run_times": ["structure search with the learned potential PET-MAD and D3 (228 atoms): 408 s on 16 vCPUs (AMD EPYC).", "r²SCAN+rVV10 potentials and edges of a bulk crystal in our DFT code (12 atoms): 6 s on 16 vCPUs (AMD EPYC).", "HSE06 band edges of a bulk crystal in our DFT code (12 atoms): 10 s on 16 vCPUs (AMD EPYC).", "r²SCAN+rVV10 relaxation of a slab in our DFT code, 3 runs (96 to 228 atoms): 205 to 2,959 s each on 16 vCPUs (Intel Xeon).", "r²SCAN+rVV10 single point of a slab in our DFT code (228 atoms): 489 s on 60 vCPUs (Intel Xeon).", "r²SCAN+rVV10 single point of a slab in our DFT code, 2 runs (96 to 132 atoms): 150 to 393 s each on 16 vCPUs (Intel Xeon).", "HSE06 band edges of PtAs₂, at listed points and over the zone, in our DFT code (12 atoms): 17 s on 16 vCPUs (AMD EPYC)."]}